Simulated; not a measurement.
{"property": "energy of slip along a plane", "host": "Mo", "host_structure": "bcc", "slip": "slip by 1/2[1 1 -1] on (1 1 2)", "series": ["The slip by 1/2[1 1 -1] on (1 1 2) in bcc crystals", "Slip in bcc Mo"], "definition": "It's the generalised stacking-fault energy: the excess over the perfect crystal, for each unit of area, as the crystal above a plane slips on that below. Its highest value is the unstable fault energy, and isn't a dislocation's Peierls barrier. On the straight path the atoms and the cell relax only along the normal. No atom relaxes along the vector, and the plane keeps its smallest cell, so a lower route may exist.", "method": "r²SCAN, with plane waves and PAW, in a leaning periodic cell of 17 atoms with no vacuum, and one slip plane in its 22 Å. The learned potential PET-MAD mapped 121 shifts, up to 1.0 Å to either side of the straight path. It found no route over 4% lower, and r²SCAN's top fell by under 2% when it was shaken and freed sideways. The plane waves faded out smoothly about a cutoff of 450 eV, with Gaussian smearing of 0.2 eV, and energies are taken to zero width. It was relaxed on 17×10×2 (generalised) k-points, and its energy is on 32×19×4 (generalised). The DFT code's search for lower electronic states ran on each final structure, and included magnetic ones. PBEsol, RPBE and LDA repeated the highest points as single points on r²SCAN's structures, at 300, 300 and 300 eV. The structures were scaled by 0.993 for PBEsol, 1.008 for RPBE and 0.988 for LDA, which brings the pure host to that functional's own volume. There is no spin–orbit coupling, and no vibration or temperature. Neighbours are listed out to 3.33 Å, or to 1.22 times the nearest one's distance if that is more.", "known_errors": "The energy of slip hasn't been checked against measurements. Cells half as long again moved six curves' tops by 0.3% on average. A search on a wider grid, with about four times the points, found no lower unbroken path for any of 20 curves drawn at random.", "geometry_r2SCAN": {"vector_in_the_printed_cells_ang": [-2.729, 0.0, 0.0], "its_length_ang": 2.729, "gap_between_the_atomic_planes_ang": 1.286}, "straight_path": {"highest_energy_mJ_per_m2": {"r2SCAN": 1591, "PBEsol": 1525, "RPBE": 1405, "LDA": 1526}, "agreement": "The methods agree on the sign. They span 186, or 12% of their mean size.", "its_share_of_the_vector": 0.43, "steepest_slope_r2SCAN_GPa": 23.7, "curve_r2SCAN": {"share_of_the_vector": [0.1, 0.2, 0.3, 0.4, 0.43, 0.5, 0.6, 0.7, 0.8, 0.9], "energy_mJ_per_m2": [283, 898, 1384, 1581, 1591, 1550, 1398, 1177, 797, 275], "restoring_stress_GPa": [18.92, 22.48, 12.53, 2.5, 0.08, -4.04, -6.47, -10.41, -17.56, -17.74], "expansion_along_the_normal_ang": [0.04, 0.11, 0.15, 0.18, 0.18, 0.19, 0.17, 0.13, 0.07, 0.01], "shortest_distance_across_the_plane_ang": ["Mo–Mo 2.67", "Mo–Mo 2.67", "Mo–Mo 2.69", "Mo–Mo 2.70", "Mo–Mo 2.70", "Mo–Mo 2.71", "Mo–Mo 2.76", "Mo–Mo 2.74", "Mo–Mo 2.70", "Mo–Mo 2.67"]}, "at_the_highest_point_r2SCAN": {"on_the_coarser_mesh_mJ_per_m2": 1597, "nearest_inequivalent_atoms": [{"element": "Mo", "height_ang": -4.59, "neighbours_ang": "1 Mo at 2.715, 2 Mo at 2.721, 5 Mo at 2.729, 1 Mo at 3.139, 2 Mo at 3.144, 3 Mo at 3.152", "bader_charge_e": 0.0}, {"element": "Mo", "height_ang": -3.32, "neighbours_ang": "1 Mo at 2.715, 3 Mo at 2.722, 4 Mo at 2.730, 1 Mo at 3.139, 3 Mo at 3.145, 2 Mo at 3.152", "bader_charge_e": 0.01}, {"element": "Mo", "height_ang": -2.03, "neighbours_ang": "1 Mo at 2.715, 4 Mo at 2.727, 2 Mo at 2.730, 1 Mo at 2.857, 1 Mo at 3.139, 4 Mo at 3.150", "bader_charge_e": 0.02}, {"element": "Mo", "height_ang": -0.75, "neighbours_ang": "2 Mo at 2.701, 3 Mo at 2.724, 2 Mo at 2.729, 1 Mo at 2.857, 3 Mo at 3.147", "bader_charge_e": -0.03}], "cell_ang": [[2.729, 0.0, 0.0], [0.0, 4.456, 0.0], [0.646, -2.228, 22.051]], "atoms_ang": ["Mo 0.910 2.228 0.545", "Mo 1.819 0.000 1.832", "Mo 2.729 2.228 3.120", "Mo 0.910 0.000 4.409", "Mo 1.819 2.228 5.696", "Mo 2.729 0.000 6.966", "Mo 0.910 2.228 8.254", "Mo 1.819 0.000 9.533", "Mo 1.555 2.228 11.037", "Mo 2.465 0.000 12.316", "Mo 0.646 2.228 13.604", "Mo 1.555 0.000 14.874", "Mo 2.465 2.228 16.162", "Mo 0.646 0.000 17.450", "Mo 1.555 2.228 18.738", "Mo 2.465 0.000 20.026", "Mo 0.646 2.228 21.311"]}}, "perfect_crystal_r2SCAN": {"space_group": "Im-3m (229)", "unstrained_cell_to_which_the_indices_refer": {"a_ang": 3.151, "b_ang": 3.151, "c_ang": 3.151, "alpha": 90.0, "beta": 90.0, "gamma": 90.0}, "bulk_modulus_at_fixed_shape_and_sites_GPa": 272, "atoms": [{"element": "Mo", "neighbours_ang": "8 Mo at 2.729, 6 Mo at 3.151", "bader_charge_e": 0.0}]}, "run_times": ["r²SCAN relaxation of the perfect crystal, in the DFT code (1 atoms): 13 s on 8 vCPUs (AMD EPYC).", "a search of paths of slip on the learned potential PET-MAD (10 atoms): 30 s on 16 vCPUs (AMD EPYC).", "r²SCAN single points of the perfect crystal, in the DFT code, in which at least one calculation stopped for want of memory (17 atoms): 650 s on 8 vCPUs (AMD EPYC).", "r²SCAN relaxations and single points along a slip, in the DFT code, 2 runs (17 atoms): 301 to 2,166 s each on 16 vCPUs (AMD EPYC).", "r²SCAN relaxations and single points along a slip, in the DFT code, in which at least one calculation stopped for want of memory (17 atoms): 444 s on 16 vCPUs (AMD EPYC).", "PBEsol search for the perfect crystal's volume, in the DFT code (1 atoms): 5 s on 8 vCPUs (AMD EPYC).", "PBEsol single points on r²SCAN's structures, in the DFT code (17 atoms): 124 s on 16 vCPUs (AMD EPYC).", "RPBE search for the perfect crystal's volume, in the DFT code (1 atoms): 6 s on 8 vCPUs (AMD EPYC).", "RPBE single points on r²SCAN's structures, in the DFT code (17 atoms): 141 s on 16 vCPUs (AMD EPYC).", "LDA search for the perfect crystal's volume, in the DFT code (1 atoms): 5 s on 8 vCPUs (AMD EPYC).", "LDA single points on r²SCAN's structures, in the DFT code (17 atoms): 116 s on 16 vCPUs (AMD EPYC)."]}